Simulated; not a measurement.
{"formula": "PdAu2O4", "space_group": "P4/ncc", "property": "phonon spectrum", "method": {"name": "harmonic phonons by finite displacements in r²SCAN", "program": "The DFT code for the forces and phonopy 4.13 for the interpolation, with our own scripts for the force constants and sums", "known_error": "In our tests on crystals that r²SCAN makes metals without moments, the entropy at 298 K was typically 2% from the measured one and at worst 13% too low (13 crystals), the highest optical frequency at Γ, without any longitudinal shift, typically 4% and at worst 14% (14), and the zone's boundary wasn't tested."}, "notes": ["The force constants are from frozen waves at 6 distinct wavevectors, on a superlattice that is at least 11 Å across.", "The electrons are smeared by 0.15 eV, which weakens any anomaly that comes from the Fermi surface.", "The sums over the modes are given whether or not the crystal survives to each temperature, and leave out anharmonicity, thermal expansion and the electrons' part.", "The k-points can move a metal's low modes far: in our tests a denser mesh raised one by half in one metal, and made a large imaginary one real in another.", "An instability that the Fermi surface causes between the calculated wavevectors could be missed, as could a weak one to a uniform strain.", "The Debye temperature is that of a Debye spectrum with the same mean frequency, and can lie far from the usual one, which rests on the sound waves.", "The dispersion's lines are in the reciprocal axes of the conventional cell, and run from Γ up to the wave that doubles the primitive cell. A point with * is interpolated, which is least sure for the lowest branches, and can make a real mode imaginary.", "The values leave out spin–orbit coupling."], "caution": "Some of these results are doubtful; see the notes after them.", "structure": {"origin_choice": 2, "cell": {"a": 8.043, "c": 5.557}, "sites": [["Pd", "4c", 0.25, 0.25, 0.0083], ["Au", "8f", 0.1203, 0.8797, 0.25], ["O", "16g", 0.0037, 0.2268, 0.025]], "relaxed_in": "r²SCAN", "starting_structure": "a guess, made by putting other elements into another crystal's structure, and relaxing or resizing it with learned potentials"}, "values": {"has_imaginary_modes": false, "highest_frequency_cm-1": 649, "optical_frequencies_at_gamma_cm-1": [62, 72, 80, 80, 83, 83, 110, 110, 111, 112, 116, 121, 131, 131, 139, 143, 151, 151, 152, 158, 168, 178, 187, 187, 190, 190, 198, 198, 203, 205, 205, 210, 213, 235, 235, 242, 264, 264, 275, 277, 278, 280, 280, 296, 296, 296, 311, 314, 314, 576, 576, 581, 583, 583, 588, 588, 593, 593, 595, 596, 598, 599, 599, 601, 609, 610, 613, 613, 614, 614, 618, 618, 626, 628, 630, 632, 632, 635, 635, 636, 639], "frequencies_at_zone_boundary_cm-1": {"M": [38, 38, 42, 42, 77, 77, 86, 86, 98, 98, 117, 117, 125, 125, 127, 127, 135, 135, 150, 150, 152, 152, 157, 157, 165, 165, 170, 170, 204, 204, 208, 208, 213, 213, 224, 224, 235, 235, 239, 239, 251, 251, 275, 275, 300, 300, 303, 303, 308, 308, 313, 313, 580, 580, 582, 582, 582, 582, 590, 590, 593, 593, 595, 595, 597, 597, 603, 603, 609, 609, 616, 616, 617, 617, 618, 618, 627, 627, 629, 629, 637, 637, 649, 649], "X": [42, 42, 49, 49, 82, 82, 92, 92, 97, 97, 110, 110, 117, 117, 118, 118, 140, 140, 140, 140, 146, 146, 161, 161, 170, 170, 181, 181, 205, 205, 207, 207, 210, 210, 220, 220, 223, 223, 244, 244, 268, 268, 282, 282, 285, 285, 300, 300, 306, 306, 314, 314, 577, 577, 581, 581, 587, 587, 588, 588, 592, 592, 596, 596, 599, 599, 605, 605, 608, 608, 617, 617, 618, 618, 622, 622, 625, 625, 631, 631, 637, 637, 643, 643], "Z": [73, 73, 73, 73, 101, 101, 101, 101, 115, 115, 115, 115, 126, 126, 126, 126, 128, 128, 139, 139, 147, 147, 161, 161, 167, 167, 192, 192, 193, 193, 193, 193, 220, 220, 220, 220, 230, 230, 250, 250, 261, 261, 271, 271, 271, 271, 295, 295, 309, 309, 309, 309, 574, 574, 580, 580, 580, 580, 589, 589, 590, 590, 594, 594, 601, 601, 601, 601, 614, 614, 614, 614, 623, 623, 625, 625, 625, 625, 626, 626, 638, 638, 641, 641], "R": [85, 85, 85, 85, 93, 93, 93, 93, 113, 113, 113, 113, 124, 124, 124, 124, 144, 144, 144, 144, 150, 150, 150, 150, 176, 176, 176, 176, 192, 192, 192, 192, 210, 210, 210, 210, 248, 248, 248, 248, 260, 260, 260, 260, 292, 292, 292, 292, 304, 304, 304, 304, 578, 578, 578, 578, 586, 586, 586, 586, 592, 592, 592, 592, 601, 601, 601, 601, 615, 615, 615, 615, 622, 622, 622, 622, 628, 628, 628, 628, 636, 636, 636, 636], "A": [97, 97, 97, 97, 100, 100, 100, 100, 102, 102, 102, 102, 105, 105, 105, 105, 146, 146, 146, 146, 163, 163, 163, 163, 179, 179, 179, 179, 187, 187, 187, 187, 213, 213, 213, 213, 239, 239, 239, 239, 271, 271, 271, 271, 285, 285, 285, 285, 303, 303, 303, 303, 583, 583, 583, 583, 587, 587, 587, 587, 590, 590, 590, 590, 603, 603, 603, 603, 618, 618, 618, 618, 618, 618, 618, 618, 630, 630, 630, 630, 633, 633, 633, 633]}, "dispersion_cm-1": {"(ζ, 0, 0)": {"ζ = 0": [0, 0, 0, 62, 72, 80, 80, 83, 83, 110, 110, 111, 112, 116, 121, 131, 131, 139, 143, 151, 151, 152, 158, 168, 178, 187, 187, 190, 190, 198, 198, 203, 205, 205, 210, 213, 235, 235, 242, 264, 264, 275, 277, 278, 280, 280, 296, 296, 296, 311, 315, 315, 576, 576, 581, 583, 583, 588, 588, 593, 593, 595, 596, 598, 599, 599, 601, 609, 610, 613, 613, 614, 614, 618, 618, 626, 628, 630, 632, 632, 635, 635, 636, 639], "ζ = 1/4*": [20, 25, 44, 61, 70, 72, 88, 88, 96, 102, 106, 114, 116, 120, 122, 128, 129, 133, 142, 143, 148, 157, 159, 163, 179, 180, 182, 182, 193, 196, 204, 206, 209, 214, 215, 218, 230, 230, 233, 263, 265, 273, 275, 279, 283, 286, 298, 299, 299, 312, 312, 315, 576, 579, 580, 581, 586, 587, 587, 591, 592, 595, 597, 597, 599, 601, 601, 609, 609, 609, 613, 614, 616, 618, 623, 623, 626, 628, 628, 634, 635, 637, 639, 642], "ζ = 1/2": [42, 42, 49, 49, 82, 82, 92, 92, 97, 97, 110, 110, 117, 117, 118, 118, 140, 140, 140, 140, 146, 146, 161, 161, 170, 170, 181, 181, 205, 205, 207, 207, 210, 210, 220, 220, 223, 223, 244, 244, 268, 268, 282, 282, 285, 285, 300, 300, 306, 306, 314, 314, 577, 577, 581, 581, 587, 587, 588, 588, 592, 592, 596, 596, 599, 599, 605, 605, 608, 608, 617, 617, 618, 618, 622, 622, 625, 625, 631, 631, 637, 637, 643, 643]}, "(ζ, ζ, 0)": {"ζ = 0": [0, 0, 0, 62, 72, 80, 80, 83, 83, 110, 110, 111, 112, 116, 121, 131, 131, 139, 143, 151, 151, 152, 158, 168, 178, 187, 187, 190, 190, 198, 198, 203, 205, 205, 210, 213, 235, 235, 242, 264, 264, 275, 277, 278, 280, 280, 296, 296, 296, 311, 315, 315, 576, 576, 581, 583, 583, 588, 588, 593, 593, 595, 596, 598, 599, 599, 601, 609, 610, 613, 613, 614, 614, 618, 618, 626, 628, 630, 632, 632, 635, 635, 636, 639], "ζ = 1/4*": [21, 26, 57, 64, 69, 77, 79, 86, 95, 105, 108, 115, 119, 122, 122, 129, 131, 133, 135, 147, 153, 156, 161, 164, 167, 175, 178, 179, 194, 196, 205, 209, 215, 217, 219, 223, 225, 226, 235, 259, 260, 265, 276, 278, 286, 294, 299, 299, 302, 312, 313, 314, 577, 581, 581, 581, 584, 586, 587, 587, 593, 593, 595, 598, 600, 600, 602, 608, 609, 610, 614, 615, 617, 617, 621, 622, 626, 628, 629, 632, 634, 637, 644, 645], "ζ = 1/2": [38, 38, 42, 42, 77, 77, 86, 86, 98, 98, 117, 117, 125, 125, 127, 127, 135, 135, 150, 150, 152, 152, 157, 157, 165, 165, 170, 170, 204, 204, 208, 208, 213, 213, 224, 224, 235, 235, 239, 239, 251, 251, 275, 275, 300, 300, 303, 303, 308, 308, 313, 313, 580, 580, 582, 582, 582, 582, 590, 590, 593, 593, 595, 595, 597, 597, 603, 603, 609, 609, 616, 616, 617, 617, 618, 618, 627, 627, 629, 629, 637, 637, 649, 649]}, "(0, 0, ζ)": {"ζ = 0": [0, 0, 0, 62, 72, 80, 80, 83, 83, 110, 110, 111, 112, 116, 121, 131, 131, 139, 143, 151, 151, 152, 158, 168, 178, 187, 187, 190, 190, 198, 198, 203, 205, 205, 210, 213, 235, 235, 242, 264, 264, 275, 277, 278, 280, 280, 296, 296, 296, 311, 315, 315, 576, 576, 581, 583, 583, 588, 588, 593, 593, 595, 596, 598, 599, 599, 601, 609, 610, 613, 613, 614, 614, 618, 618, 626, 628, 630, 632, 632, 635, 635, 636, 639], "ζ = 1/4*": [31, 31, 69, 84, 84, 86, 92, 97, 97, 114, 120, 120, 121, 123, 123, 125, 130, 130, 132, 132, 142, 154, 157, 169, 183, 183, 187, 191, 193, 196, 196, 197, 208, 208, 209, 218, 230, 230, 247, 263, 266, 266, 275, 280, 280, 281, 283, 300, 300, 307, 314, 314, 572, 576, 576, 582, 582, 585, 586, 588, 592, 597, 600, 600, 604, 604, 604, 606, 608, 608, 612, 614, 614, 620, 621, 622, 628, 628, 629, 632, 632, 636, 640, 642], "ζ = 1/2": [73, 73, 73, 73, 101, 101, 101, 101, 115, 115, 115, 115, 126, 126, 126, 126, 128, 128, 139, 139, 147, 147, 161, 161, 167, 167, 192, 192, 193, 193, 193, 193, 220, 220, 220, 220, 230, 230, 250, 250, 261, 261, 271, 271, 271, 271, 295, 295, 309, 309, 309, 309, 574, 574, 580, 580, 580, 580, 589, 589, 590, 590, 594, 594, 601, 601, 601, 601, 614, 614, 614, 614, 623, 623, 625, 625, 625, 625, 626, 626, 638, 638, 641, 641]}}, "density_of_states": {"bin_width_cm-1": 40, "percent_of_modes": [1, 4, 11, 12, 8, 9, 7, 9, 0, 0, 0, 0, 0, 0, 14, 23, 1]}, "mean_frequency_cm-1": 344, "mean_frequency_by_element_cm-1": {"Pd": 217, "Au": 154, "O": 471}, "debye_temperature_of_the_mean_frequency_K": 661, "widest_gap_cm-1": 256, "branch_groups": [{"branches": 52, "range_cm-1": [0, 315], "kinetic_energy_percent": {"Au": 45, "O": 34, "Pd": 22}}, {"branches": 32, "range_cm-1": [571, 649], "kinetic_energy_percent": {"O": 95}}], "zero_point_energy_meV_per_atom": 64.1, "vibrational_free_energy_meV_per_atom": {"50 K": 64, "100 K": 62, "200 K": 51, "298 K": 32, "600 K": -61, "1000 K": -241}, "vibrational_entropy_J_per_K_mol_atoms": {"50 K": 1.8, "100 K": 6.2, "200 K": 14.7, "298 K": 21.7, "600 K": 36.7, "1000 K": 48.9}, "isochoric_heat_capacity_J_per_K_mol_atoms": {"50 K": 3.8, "100 K": 9.2, "200 K": 15.6, "298 K": 19.2, "600 K": 23.1, "1000 K": 24.3}, "isochoric_specific_heat_at_298_K_J_per_g_K": 0.238, "mean_on_site_force_constant_N_per_m": {"Pd": 381, "Au": 405, "O": 241}, "rms_displacement_along_one_axis_at_298_K_Å": {"Pd": 0.063, "Au": 0.064, "O": 0.087}, "rms_displacement_along_one_axis_at_0_K_Å": {"Pd": 0.031, "Au": 0.027, "O": 0.055}, "rms_displacement_by_axis_at_298_K_Å": {"Pd": {"c": 0.061, "perpendicular to c": 0.064}, "Au": {"c": 0.062, "perpendicular to c": 0.066}, "O": {"c": 0.087, "perpendicular to c": 0.088}}}, "ground_state": {"method": "r²SCAN", "program": "dft", "energy_above_hull_meV_per_atom": 0, "magnetic_order": "none"}, "notes_on_the_results": {"notes": ["The zone's boundary is listed only where a wave doubles the cell. The softest mode there has 68% of its kinetic energy on Au, 17% on Pd and 15% on O. O moves furthest.", "It's calculated as a metal, without LO–TO splitting, so if the real crystal has a gap, the top of each band of modes may be too low."]}, "run_times": {"this_property": ["r²SCAN single point (28 atoms, 128 k-points): 56 s on 4 vCPUs (Intel Xeon).", "r²SCAN single point, 53 runs: from 21 s (28 atoms, 128 k-points) to 3.8 min (56 atoms, 64 k-points) on 16 vCPUs, summing to 2.0 h.", "phonopy, phonon spectrum and thermal properties from given force constants (28 atoms): 2 s on 4 vCPUs (AMD EPYC).", "phonopy, phonon density of states from given force constants (28 atoms): 2 s on 4 vCPUs (AMD EPYC).", "phonopy, phonon dispersion from given force constants (28 atoms): 2 s on 4 vCPUs (AMD EPYC).", "Together these used 32 vCPU-hours."]}}